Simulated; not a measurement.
{"series": "Thermal ALD on γ-TiAl(110) with Al(CH3)3", "what_changes": "the metal's precursor", "about": "These values are gathered from the members' own records, and the series may have further members that aren't given here. A pair of members is compared in the methods that have both. The methods disagree on it if two put it in opposite orders, each by more than any stated margin, and it's otherwise too close to tell if one is within that margin. Signs are counted likewise. A percentage is null where the mean size is within the margin. Agreement between methods doesn't show that they're right.", "quantities": [{"quantity": "the lowest temperature at which the precursor by itself goes on depositing its metal, or a carbide, nitride, oxide or phosphide of it, in K", "methods_and_checks": ["Our own mean-field simulations of thermal ALD on one face of the film, every 25 °C from 50 to 650 °C, with rate constants from plane-wave DFT: rev-vdW-DF2's structures and vibrations, and each functional's single points. Doses are 10 Pa of the precursor for 2 s and 100 Pa of each co-reactant for 10 s. optB88-vdW is close kin to rev-vdW-DF2, and RPBE has no dispersion, which can give a molecule a false barrier to landing. The model has only the film's own surface and buries free carbon only where a quantity says so, so it can miss the decomposition that ends a real window. It assumes that by-products never return, so that an uphill cycle can run, that a dose of Si or B limits itself, and that just one layer of a compound film can react in a cycle, and mixes freely. It also assumes that H and a co-reactant's own species don't crowd the precursor's, though in DFT's layers they do. Many windows rest on that, so a note gives rev-vdW-DF2's value with shared crowding where it differs. Each cycle has its own list of steps, whose choice can change a carbon-bearing precursor's growth hundreds of times, and decide whether there is any. A full layer can jam, since a step's products need their whole size in it, which can give a false lack of growth. Growth can be very sensitive to those sizes: making one residue 7% smaller cut one cycle's a hundredfold, and giving fragments that differ only in H their own sizes, in place of one, moved some onsets by over 200 K, in several functionals alike. Growth counts as the film's where it's near its composition, the precursor doesn't go on depositing with its residues, and no one foreign solid stays favoured, with over one atom a nm² of its foreign elements on the face, through all the doses (in unlimited growth, the precursor's) of the last cycle, or of most of the last ones where they swing. One usually is after some dose, so a real film may be impure. Growth doesn't count as self-limited where a longer dose of the precursor, or of a co-reactant with Al or Zn, was found to raise the deposit steeply, to several layers. All four functionals put every checked deposition from a halide, a carbonyl or RuO4 too far uphill, by about half of its enthalpy's mean size, so a lack of growth, or etching, may be false even where they agree. This model missed our pass mark against published processes (70% of each outcome right, and temperatures within 50 K, better than guessing their median and 75% in order). So did an earlier version, whose cases guided its changes. It ran at its own doses, on flat faces, and is fitted to no case, but wasn't built blind to any. Growth counted, self-limited or not, at any temperature that the paper tried, unless one foreign solid stayed favoured. The figures are rev-vdW-DF2's. Its new cases are too few for a pass. Of 6 processes that grew the metal, it grew it in 3, but all of those are just old cases with one more dose. In 6 that grew an oxide or a nitride, it grew no metal, but nothing else either. For 7 precursors, its temperatures of decomposition were a mean 219 K from the published ones (42% of the absolute temperature; +162 K with its sign), or 120 K (23%; +40 K) if their carbon can become graphite, against 85 K for guessing their median. Many of the published ones are only upper bounds, and one is disputed. On the old cases, which are no test of the changes, it grew the metal in 19 of the 24 that did (RPBE in 4, and rev-vdW-DF2 in 2 if every adsorbate crowds every other), and wrongly in 3 of the 11 that didn't. It was off by 78 K (16%; +58 K) in 18 lowest reported temperatures of growth, against 47 K for guessing, and by 267 K (50%; +255 K) in 8 of decomposition, or 126 K (24%; +37 K) with graphite, against 86 K. Temperatures outside 50 to 650 °C count as those ends, and without graphite 9 of the 15 precursors didn't decompose below 650 °C. Most of the processes that grew the metal burn the ligands of Ru, Rh or Ir, and none confirms the model's growth from a chloride, or of a silicide or an aluminide. The model also missed our pass mark on published processes for Co, Cu, Ni, Pt, W and four nitrides, with no silicide or aluminide among them. They were listed beforehand, but the model was then changed after runs on closely related cycles, and a few weren't calculated. In rev-vdW-DF2 it grew the metal in 13 of 15 that did (7 if every adsorbate crowds every other, and 4 in RPBE), though two of those were only a Cu precursor's own decomposition. The count stayed at 13 until more of nitrogen's steps were added, which made it 14, but that came after these results had been seen, so the gain is no test. It grew the metal in just 2 of 12 more that had been set aside as poorer tests. It grew a conducting nitride in 2 of 10 that did, and only from 450 °C. Of 28 that gave an oxide, another nitride or nothing, it wrongly grew the conductor in 11 (4 with that crowding), and nothing in 14. With O₂ or O₃ as the only co-reactant, all 12 processes of Co, Cu, Ni and W really gave oxides, but it gave the metal in 7. It was off by a mean 122 K (23% of the absolute temperature; +89 K with its sign) in 11 lowest reported temperatures of growth, most of all on the nitrides, against 79 K for guessing their median. In 11 temperatures of decomposition, many only bounds and none on Cu or Ni, it was off by 264 K (51%; +264 K), or 135 K (26%; +84 K) with graphite, against 66 K. Those figures count as 650 °C the 2 that didn't grow below that, and the 7 that didn't decompose (1 with graphite)."], "members": [{"member": "Ti(C6H6)2", "note": "No temperature can be given in rev-vdW-DF2, r²SCAN+rVV10, optB88-vdW and RPBE. The precursor's carbon has no sink in the model's main runs, so any that stays shuts the face, and limits the growth by assumption. A lack of deposition by the precursor alone, or a window's upper end, is therefore no sign that it's stable. In the other limit, if its carbon can also become graphite with no barrier, which may be too easy, the precursor alone first goes on depositing at 325 °C in rev-vdW-DF2. Only bare C atoms and chains become graphite, so any other fragments can jam the face, and delay that by over 100 K. Near or below the simulated amounts of C*, DFT's layers rebuild the face or react, so their saturation is unsure, and a real face may go on reacting."}, {"member": "Ti(CH3)Cl3", "note": "No temperature can be given in rev-vdW-DF2 and optB88-vdW. With shared crowding, 523 K. Any metal from the precursor by itself grows at this compound face's rates, though it would soon cover the face, so such growth may be false. The precursor's carbon has no sink in the model's main runs, so any that stays shuts the face, and limits the growth by assumption. A lack of deposition by the precursor alone, or a window's upper end, is therefore no sign that it's stable. In the other limit, if its carbon can also become graphite with no barrier, which may be too easy, the precursor alone first goes on depositing at 175 °C in rev-vdW-DF2. Only bare C atoms and chains become graphite, so any other fragments can jam the face, and delay that by over 100 K. TiCl3 leaves as fast as its vapour pressure in the model allows at 200 °C in r²SCAN+rVV10. That rate is an upper bound, and the pressure can be several powers of ten off, so any etching, onset or end of growth there is unsure. Near or below the simulated amounts of C*, DFT's layers rebuild the face or react, so their saturation is unsure, and a real face may go on reacting."}, {"member": "Ti(CH3CH(CH3)O)4", "note": "No temperature can be given in rev-vdW-DF2, r²SCAN+rVV10, optB88-vdW and RPBE. The precursor's carbon has no sink in the model's main runs, so any that stays shuts the face, and limits the growth by assumption. A lack of deposition by the precursor alone, or a window's upper end, is therefore no sign that it's stable. In the other limit, if its carbon can also become graphite with no barrier, which may be too easy, the precursor alone still stops up to 650 °C in rev-vdW-DF2. Other residues, or fragments that don't reach bare C, can still shut the face, so that is no sign of stability either. Near or below the simulated amounts of C* and O*, DFT's layers rebuild the face or react, so their saturation is unsure, and a real face may go on reacting."}, {"member": "Ti(N(CH3)2)2Cl2", "note": "No temperature can be given in r²SCAN+rVV10 and RPBE. With shared crowding, 648 K. Any metal from the precursor by itself grows at this compound face's rates, though it would soon cover the face, so such growth may be false. The precursor's carbon has no sink in the model's main runs, so any that stays shuts the face, and limits the growth by assumption. A lack of deposition by the precursor alone, or a window's upper end, is therefore no sign that it's stable. In the other limit, if its carbon can also become graphite with no barrier, which may be too easy, the precursor alone first goes on depositing at 400 °C in rev-vdW-DF2. Only bare C atoms and chains become graphite, so any other fragments can jam the face, and delay that by over 100 K. Near or below the simulated amounts of C*, DFT's layers rebuild the face or react, so their saturation is unsure, and a real face may go on reacting.", "rev-vdW-DF2": 873.0, "optB88-vdW": 773.0}, {"member": "Ti(N(CH3)2)3Cp", "note": "No temperature can be given in rev-vdW-DF2, r²SCAN+rVV10, optB88-vdW and RPBE. The precursor's carbon has no sink in the model's main runs, so any that stays shuts the face, and limits the growth by assumption. A lack of deposition by the precursor alone, or a window's upper end, is therefore no sign that it's stable. In the other limit, if its carbon can also become graphite with no barrier, which may be too easy, the precursor alone still stops up to 650 °C in rev-vdW-DF2. Other residues, or fragments that don't reach bare C, can still shut the face, so that is no sign of stability either. Near or below the simulated amounts of C*, DFT's layers rebuild the face or react, so their saturation is unsure, and a real face may go on reacting."}, {"member": "Ti(N(CH3)2)4", "note": "No temperature can be given in rev-vdW-DF2, r²SCAN+rVV10, optB88-vdW and RPBE. The precursor's carbon has no sink in the model's main runs, so any that stays shuts the face, and limits the growth by assumption. A lack of deposition by the precursor alone, or a window's upper end, is therefore no sign that it's stable. In the other limit, if its carbon can also become graphite with no barrier, which may be too easy, the precursor alone still stops up to 650 °C in rev-vdW-DF2. Other residues, or fragments that don't reach bare C, can still shut the face, so that is no sign of stability either. Near or below the simulated amounts of C*, DFT's layers rebuild the face or react, so their saturation is unsure, and a real face may go on reacting."}, {"member": "TiBr4", "note": "None up to 923 K in rev-vdW-DF2, r²SCAN+rVV10, optB88-vdW and RPBE. TiBr3 leaves as fast as its vapour pressure in the model allows at 200 °C in r²SCAN+rVV10; 200 to 225 °C in optB88-vdW. That rate is an upper bound, and the pressure can be several powers of ten off, so any etching, onset or end of growth there is unsure."}, {"member": "TiCl4", "note": "None up to 923 K in rev-vdW-DF2, r²SCAN+rVV10, optB88-vdW and RPBE. TiCl3 leaves as fast as its vapour pressure in the model allows at 175 to 200 °C in rev-vdW-DF2; 200 °C in r²SCAN+rVV10; 225 °C in optB88-vdW. That rate is an upper bound, and the pressure can be several powers of ten off, so any etching, onset or end of growth there is unsure. Near or below the simulated amounts of Cl*, DFT's layers rebuild the face or react, so their saturation is unsure, and a real face may go on reacting."}, {"member": "TiCpCl3", "note": "No temperature can be given in rev-vdW-DF2, r²SCAN+rVV10, optB88-vdW and RPBE. The precursor's carbon has no sink in the model's main runs, so any that stays shuts the face, and limits the growth by assumption. A lack of deposition by the precursor alone, or a window's upper end, is therefore no sign that it's stable. In the other limit, if its carbon can also become graphite with no barrier, which may be too easy, the precursor alone first goes on depositing at 425 °C in rev-vdW-DF2. Only bare C atoms and chains become graphite, so any other fragments can jam the face, and delay that by over 100 K. Near or below the simulated amounts of C*, DFT's layers rebuild the face or react, so their saturation is unsure, and a real face may go on reacting."}, {"member": "TiF4", "note": "None up to 923 K in rev-vdW-DF2, r²SCAN+rVV10, optB88-vdW and RPBE. AlF or AlF3 or TiF3 leaves as fast as its vapour pressure in the model allows at 275 to 300 and 375 °C in rev-vdW-DF2; 375 to 450 and 500 °C in r²SCAN+rVV10; 325 to 350 °C in optB88-vdW. That rate is an upper bound, and the pressure can be several powers of ten off, so any etching, onset or end of growth there is unsure."}, {"member": "TiI4", "note": "None up to 923 K in rev-vdW-DF2, r²SCAN+rVV10, optB88-vdW and RPBE. TiI3 (which is assumed to be as volatile as TiBr3) leaves as fast as its vapour pressure in the model allows at 200 to 225 °C in r²SCAN+rVV10; 200 to 225 °C in optB88-vdW. That rate is an upper bound, and the pressure can be several powers of ten off, so any etching, onset or end of growth there is unsure."}]}, {"quantity": "the lowest temperature at which one dose of the precursor by itself leaves a C atom a nm² in broken ligands, in K", "methods_and_checks": ["Our own mean-field simulations of thermal ALD on one face of the film, every 25 °C from 50 to 650 °C, with rate constants from plane-wave DFT: rev-vdW-DF2's structures and vibrations, and each functional's single points. Doses are 10 Pa of the precursor for 2 s and 100 Pa of each co-reactant for 10 s. optB88-vdW is close kin to rev-vdW-DF2, and RPBE has no dispersion, which can give a molecule a false barrier to landing. The model has only the film's own surface and buries free carbon only where a quantity says so, so it can miss the decomposition that ends a real window. It assumes that by-products never return, so that an uphill cycle can run, that a dose of Si or B limits itself, and that just one layer of a compound film can react in a cycle, and mixes freely. It also assumes that H and a co-reactant's own species don't crowd the precursor's, though in DFT's layers they do. Many windows rest on that, so a note gives rev-vdW-DF2's value with shared crowding where it differs. Each cycle has its own list of steps, whose choice can change a carbon-bearing precursor's growth hundreds of times, and decide whether there is any. A full layer can jam, since a step's products need their whole size in it, which can give a false lack of growth. Growth can be very sensitive to those sizes: making one residue 7% smaller cut one cycle's a hundredfold, and giving fragments that differ only in H their own sizes, in place of one, moved some onsets by over 200 K, in several functionals alike. Growth counts as the film's where it's near its composition, the precursor doesn't go on depositing with its residues, and no one foreign solid stays favoured, with over one atom a nm² of its foreign elements on the face, through all the doses (in unlimited growth, the precursor's) of the last cycle, or of most of the last ones where they swing. One usually is after some dose, so a real film may be impure. Growth doesn't count as self-limited where a longer dose of the precursor, or of a co-reactant with Al or Zn, was found to raise the deposit steeply, to several layers. All four functionals put every checked deposition from a halide, a carbonyl or RuO4 too far uphill, by about half of its enthalpy's mean size, so a lack of growth, or etching, may be false even where they agree. This model missed our pass mark against published processes (70% of each outcome right, and temperatures within 50 K, better than guessing their median and 75% in order). So did an earlier version, whose cases guided its changes. It ran at its own doses, on flat faces, and is fitted to no case, but wasn't built blind to any. Growth counted, self-limited or not, at any temperature that the paper tried, unless one foreign solid stayed favoured. The figures are rev-vdW-DF2's. Its new cases are too few for a pass. Of 6 processes that grew the metal, it grew it in 3, but all of those are just old cases with one more dose. In 6 that grew an oxide or a nitride, it grew no metal, but nothing else either. For 7 precursors, its temperatures of decomposition were a mean 219 K from the published ones (42% of the absolute temperature; +162 K with its sign), or 120 K (23%; +40 K) if their carbon can become graphite, against 85 K for guessing their median. Many of the published ones are only upper bounds, and one is disputed. On the old cases, which are no test of the changes, it grew the metal in 19 of the 24 that did (RPBE in 4, and rev-vdW-DF2 in 2 if every adsorbate crowds every other), and wrongly in 3 of the 11 that didn't. It was off by 78 K (16%; +58 K) in 18 lowest reported temperatures of growth, against 47 K for guessing, and by 267 K (50%; +255 K) in 8 of decomposition, or 126 K (24%; +37 K) with graphite, against 86 K. Temperatures outside 50 to 650 °C count as those ends, and without graphite 9 of the 15 precursors didn't decompose below 650 °C. Most of the processes that grew the metal burn the ligands of Ru, Rh or Ir, and none confirms the model's growth from a chloride, or of a silicide or an aluminide. The model also missed our pass mark on published processes for Co, Cu, Ni, Pt, W and four nitrides, with no silicide or aluminide among them. They were listed beforehand, but the model was then changed after runs on closely related cycles, and a few weren't calculated. In rev-vdW-DF2 it grew the metal in 13 of 15 that did (7 if every adsorbate crowds every other, and 4 in RPBE), though two of those were only a Cu precursor's own decomposition. The count stayed at 13 until more of nitrogen's steps were added, which made it 14, but that came after these results had been seen, so the gain is no test. It grew the metal in just 2 of 12 more that had been set aside as poorer tests. It grew a conducting nitride in 2 of 10 that did, and only from 450 °C. Of 28 that gave an oxide, another nitride or nothing, it wrongly grew the conductor in 11 (4 with that crowding), and nothing in 14. With O₂ or O₃ as the only co-reactant, all 12 processes of Co, Cu, Ni and W really gave oxides, but it gave the metal in 7. It was off by a mean 122 K (23% of the absolute temperature; +89 K with its sign) in 11 lowest reported temperatures of growth, most of all on the nitrides, against 79 K for guessing their median. In 11 temperatures of decomposition, many only bounds and none on Cu or Ni, it was off by 264 K (51%; +264 K), or 135 K (26%; +84 K) with graphite, against 66 K. Those figures count as 650 °C the 2 that didn't grow below that, and the 7 that didn't decompose (1 with graphite)."], "members": [{"member": "Ti(C6H6)2", "note": "None up to 923 K in RPBE. Perhaps lower in rev-vdW-DF2, r²SCAN+rVV10 and optB88-vdW. The precursor's carbon has no sink in the model's main runs, so any that stays shuts the face, and limits the growth by assumption. A lack of deposition by the precursor alone, or a window's upper end, is therefore no sign that it's stable. In the other limit, if its carbon can also become graphite with no barrier, which may be too easy, the precursor alone first goes on depositing at 325 °C in rev-vdW-DF2. Only bare C atoms and chains become graphite, so any other fragments can jam the face, and delay that by over 100 K. Near or below the simulated amounts of C*, DFT's layers rebuild the face or react, so their saturation is unsure, and a real face may go on reacting.", "rev-vdW-DF2": 323.0, "r²SCAN+rVV10": 323.0, "optB88-vdW": 323.0}, {"member": "Ti(CH3)Cl3", "note": "Any metal from the precursor by itself grows at this compound face's rates, though it would soon cover the face, so such growth may be false. The precursor's carbon has no sink in the model's main runs, so any that stays shuts the face, and limits the growth by assumption. A lack of deposition by the precursor alone, or a window's upper end, is therefore no sign that it's stable. In the other limit, if its carbon can also become graphite with no barrier, which may be too easy, the precursor alone first goes on depositing at 175 °C in rev-vdW-DF2. Only bare C atoms and chains become graphite, so any other fragments can jam the face, and delay that by over 100 K. TiCl3 leaves as fast as its vapour pressure in the model allows at 200 °C in r²SCAN+rVV10. That rate is an upper bound, and the pressure can be several powers of ten off, so any etching, onset or end of growth there is unsure. Near or below the simulated amounts of C*, DFT's layers rebuild the face or react, so their saturation is unsure, and a real face may go on reacting."}, {"member": "Ti(CH3CH(CH3)O)4", "note": "None up to 923 K in RPBE. With shared crowding, 348 K. The precursor's carbon has no sink in the model's main runs, so any that stays shuts the face, and limits the growth by assumption. A lack of deposition by the precursor alone, or a window's upper end, is therefore no sign that it's stable. In the other limit, if its carbon can also become graphite with no barrier, which may be too easy, the precursor alone still stops up to 650 °C in rev-vdW-DF2. Other residues, or fragments that don't reach bare C, can still shut the face, so that is no sign of stability either. Near or below the simulated amounts of C* and O*, DFT's layers rebuild the face or react, so their saturation is unsure, and a real face may go on reacting.", "rev-vdW-DF2": 498.0, "r²SCAN+rVV10": 573.0, "optB88-vdW": 523.0}, {"member": "Ti(N(CH3)2)2Cl2", "note": "None up to 923 K in RPBE. Perhaps lower in rev-vdW-DF2, r²SCAN+rVV10 and optB88-vdW. Any metal from the precursor by itself grows at this compound face's rates, though it would soon cover the face, so such growth may be false. The precursor's carbon has no sink in the model's main runs, so any that stays shuts the face, and limits the growth by assumption. A lack of deposition by the precursor alone, or a window's upper end, is therefore no sign that it's stable. In the other limit, if its carbon can also become graphite with no barrier, which may be too easy, the precursor alone first goes on depositing at 400 °C in rev-vdW-DF2. Only bare C atoms and chains become graphite, so any other fragments can jam the face, and delay that by over 100 K. Near or below the simulated amounts of C*, DFT's layers rebuild the face or react, so their saturation is unsure, and a real face may go on reacting.", "rev-vdW-DF2": 323.0, "r²SCAN+rVV10": 323.0, "optB88-vdW": 323.0}, {"member": "Ti(N(CH3)2)3Cp", "note": "None up to 923 K in RPBE. Perhaps lower in rev-vdW-DF2 and r²SCAN+rVV10. With shared crowding, 348 K. The precursor's carbon has no sink in the model's main runs, so any that stays shuts the face, and limits the growth by assumption. A lack of deposition by the precursor alone, or a window's upper end, is therefore no sign that it's stable. In the other limit, if its carbon can also become graphite with no barrier, which may be too easy, the precursor alone still stops up to 650 °C in rev-vdW-DF2. Other residues, or fragments that don't reach bare C, can still shut the face, so that is no sign of stability either. Near or below the simulated amounts of C*, DFT's layers rebuild the face or react, so their saturation is unsure, and a real face may go on reacting.", "rev-vdW-DF2": 323.0, "r²SCAN+rVV10": 323.0, "optB88-vdW": 348.0}, {"member": "Ti(N(CH3)2)4", "note": "None up to 923 K in RPBE. The precursor's carbon has no sink in the model's main runs, so any that stays shuts the face, and limits the growth by assumption. A lack of deposition by the precursor alone, or a window's upper end, is therefore no sign that it's stable. In the other limit, if its carbon can also become graphite with no barrier, which may be too easy, the precursor alone still stops up to 650 °C in rev-vdW-DF2. Other residues, or fragments that don't reach bare C, can still shut the face, so that is no sign of stability either. Near or below the simulated amounts of C*, DFT's layers rebuild the face or react, so their saturation is unsure, and a real face may go on reacting."}, {"member": "TiCpCl3", "note": "None up to 923 K in RPBE. With shared crowding, 698 K. The precursor's carbon has no sink in the model's main runs, so any that stays shuts the face, and limits the growth by assumption. A lack of deposition by the precursor alone, or a window's upper end, is therefore no sign that it's stable. In the other limit, if its carbon can also become graphite with no barrier, which may be too easy, the precursor alone first goes on depositing at 425 °C in rev-vdW-DF2. Only bare C atoms and chains become graphite, so any other fragments can jam the face, and delay that by over 100 K. Near or below the simulated amounts of C*, DFT's layers rebuild the face or react, so their saturation is unsure, and a real face may go on reacting.", "rev-vdW-DF2": 548.0, "r²SCAN+rVV10": 573.0, "optB88-vdW": 573.0}]}, {"quantity": "the lowest temperature at which the precursor by itself goes on depositing if its carbon can also become graphite with no barrier, in K", "methods_and_checks": ["Our own mean-field simulations of thermal ALD on one face of the film, every 25 °C from 50 to 650 °C, with rate constants from plane-wave DFT: rev-vdW-DF2's structures and vibrations, and each functional's single points. Doses are 10 Pa of the precursor for 2 s and 100 Pa of each co-reactant for 10 s. optB88-vdW is close kin to rev-vdW-DF2, and RPBE has no dispersion, which can give a molecule a false barrier to landing. The model has only the film's own surface and buries free carbon only where a quantity says so, so it can miss the decomposition that ends a real window. It assumes that by-products never return, so that an uphill cycle can run, that a dose of Si or B limits itself, and that just one layer of a compound film can react in a cycle, and mixes freely. It also assumes that H and a co-reactant's own species don't crowd the precursor's, though in DFT's layers they do. Many windows rest on that, so a note gives rev-vdW-DF2's value with shared crowding where it differs. Each cycle has its own list of steps, whose choice can change a carbon-bearing precursor's growth hundreds of times, and decide whether there is any. A full layer can jam, since a step's products need their whole size in it, which can give a false lack of growth. Growth can be very sensitive to those sizes: making one residue 7% smaller cut one cycle's a hundredfold, and giving fragments that differ only in H their own sizes, in place of one, moved some onsets by over 200 K, in several functionals alike. Growth counts as the film's where it's near its composition, the precursor doesn't go on depositing with its residues, and no one foreign solid stays favoured, with over one atom a nm² of its foreign elements on the face, through all the doses (in unlimited growth, the precursor's) of the last cycle, or of most of the last ones where they swing. One usually is after some dose, so a real film may be impure. Growth doesn't count as self-limited where a longer dose of the precursor, or of a co-reactant with Al or Zn, was found to raise the deposit steeply, to several layers. All four functionals put every checked deposition from a halide, a carbonyl or RuO4 too far uphill, by about half of its enthalpy's mean size, so a lack of growth, or etching, may be false even where they agree. This model missed our pass mark against published processes (70% of each outcome right, and temperatures within 50 K, better than guessing their median and 75% in order). So did an earlier version, whose cases guided its changes. It ran at its own doses, on flat faces, and is fitted to no case, but wasn't built blind to any. Growth counted, self-limited or not, at any temperature that the paper tried, unless one foreign solid stayed favoured. The figures are rev-vdW-DF2's. Its new cases are too few for a pass. Of 6 processes that grew the metal, it grew it in 3, but all of those are just old cases with one more dose. In 6 that grew an oxide or a nitride, it grew no metal, but nothing else either. For 7 precursors, its temperatures of decomposition were a mean 219 K from the published ones (42% of the absolute temperature; +162 K with its sign), or 120 K (23%; +40 K) if their carbon can become graphite, against 85 K for guessing their median. Many of the published ones are only upper bounds, and one is disputed. On the old cases, which are no test of the changes, it grew the metal in 19 of the 24 that did (RPBE in 4, and rev-vdW-DF2 in 2 if every adsorbate crowds every other), and wrongly in 3 of the 11 that didn't. It was off by 78 K (16%; +58 K) in 18 lowest reported temperatures of growth, against 47 K for guessing, and by 267 K (50%; +255 K) in 8 of decomposition, or 126 K (24%; +37 K) with graphite, against 86 K. Temperatures outside 50 to 650 °C count as those ends, and without graphite 9 of the 15 precursors didn't decompose below 650 °C. Most of the processes that grew the metal burn the ligands of Ru, Rh or Ir, and none confirms the model's growth from a chloride, or of a silicide or an aluminide. The model also missed our pass mark on published processes for Co, Cu, Ni, Pt, W and four nitrides, with no silicide or aluminide among them. They were listed beforehand, but the model was then changed after runs on closely related cycles, and a few weren't calculated. In rev-vdW-DF2 it grew the metal in 13 of 15 that did (7 if every adsorbate crowds every other, and 4 in RPBE), though two of those were only a Cu precursor's own decomposition. The count stayed at 13 until more of nitrogen's steps were added, which made it 14, but that came after these results had been seen, so the gain is no test. It grew the metal in just 2 of 12 more that had been set aside as poorer tests. It grew a conducting nitride in 2 of 10 that did, and only from 450 °C. Of 28 that gave an oxide, another nitride or nothing, it wrongly grew the conductor in 11 (4 with that crowding), and nothing in 14. With O₂ or O₃ as the only co-reactant, all 12 processes of Co, Cu, Ni and W really gave oxides, but it gave the metal in 7. It was off by a mean 122 K (23% of the absolute temperature; +89 K with its sign) in 11 lowest reported temperatures of growth, most of all on the nitrides, against 79 K for guessing their median. In 11 temperatures of decomposition, many only bounds and none on Cu or Ni, it was off by 264 K (51%; +264 K), or 135 K (26%; +84 K) with graphite, against 66 K. Those figures count as 650 °C the 2 that didn't grow below that, and the 7 that didn't decompose (1 with graphite)."], "members": [{"member": "Ti(C6H6)2", "note": "No temperature can be given in RPBE. With shared crowding, 648 K. The precursor's carbon has no sink in the model's main runs, so any that stays shuts the face, and limits the growth by assumption. A lack of deposition by the precursor alone, or a window's upper end, is therefore no sign that it's stable. In the other limit, if its carbon can also become graphite with no barrier, which may be too easy, the precursor alone first goes on depositing at 325 °C in rev-vdW-DF2. Only bare C atoms and chains become graphite, so any other fragments can jam the face, and delay that by over 100 K. Near or below the simulated amounts of C*, DFT's layers rebuild the face or react, so their saturation is unsure, and a real face may go on reacting.", "rev-vdW-DF2": 598.0, "r²SCAN+rVV10": 648.0, "optB88-vdW": 598.0}, {"member": "Ti(CH3)Cl3", "note": "With shared crowding, 498 K. Any metal from the precursor by itself grows at this compound face's rates, though it would soon cover the face, so such growth may be false. The precursor's carbon has no sink in the model's main runs, so any that stays shuts the face, and limits the growth by assumption. A lack of deposition by the precursor alone, or a window's upper end, is therefore no sign that it's stable. In the other limit, if its carbon can also become graphite with no barrier, which may be too easy, the precursor alone first goes on depositing at 175 °C in rev-vdW-DF2. Only bare C atoms and chains become graphite, so any other fragments can jam the face, and delay that by over 100 K. TiCl3 leaves as fast as its vapour pressure in the model allows at 200 °C in r²SCAN+rVV10. That rate is an upper bound, and the pressure can be several powers of ten off, so any etching, onset or end of growth there is unsure. Near or below the simulated amounts of C*, DFT's layers rebuild the face or react, so their saturation is unsure, and a real face may go on reacting.", "rev-vdW-DF2": 448.0, "optB88-vdW": 448.0}, {"member": "Ti(CH3CH(CH3)O)4", "note": "No temperature can be given in rev-vdW-DF2, r²SCAN+rVV10, optB88-vdW and RPBE. The precursor's carbon has no sink in the model's main runs, so any that stays shuts the face, and limits the growth by assumption. A lack of deposition by the precursor alone, or a window's upper end, is therefore no sign that it's stable. In the other limit, if its carbon can also become graphite with no barrier, which may be too easy, the precursor alone still stops up to 650 °C in rev-vdW-DF2. Other residues, or fragments that don't reach bare C, can still shut the face, so that is no sign of stability either. Near or below the simulated amounts of C* and O*, DFT's layers rebuild the face or react, so their saturation is unsure, and a real face may go on reacting."}, {"member": "Ti(N(CH3)2)2Cl2", "note": "No temperature can be given in RPBE. With shared crowding, 623 K. Any metal from the precursor by itself grows at this compound face's rates, though it would soon cover the face, so such growth may be false. The precursor's carbon has no sink in the model's main runs, so any that stays shuts the face, and limits the growth by assumption. A lack of deposition by the precursor alone, or a window's upper end, is therefore no sign that it's stable. In the other limit, if its carbon can also become graphite with no barrier, which may be too easy, the precursor alone first goes on depositing at 400 °C in rev-vdW-DF2. Only bare C atoms and chains become graphite, so any other fragments can jam the face, and delay that by over 100 K. Near or below the simulated amounts of C*, DFT's layers rebuild the face or react, so their saturation is unsure, and a real face may go on reacting.", "rev-vdW-DF2": 673.0, "r²SCAN+rVV10": 798.0, "optB88-vdW": 648.0}, {"member": "Ti(N(CH3)2)3Cp", "note": "No temperature can be given in rev-vdW-DF2, r²SCAN+rVV10, optB88-vdW and RPBE. The precursor's carbon has no sink in the model's main runs, so any that stays shuts the face, and limits the growth by assumption. A lack of deposition by the precursor alone, or a window's upper end, is therefore no sign that it's stable. In the other limit, if its carbon can also become graphite with no barrier, which may be too easy, the precursor alone still stops up to 650 °C in rev-vdW-DF2. Other residues, or fragments that don't reach bare C, can still shut the face, so that is no sign of stability either. Near or below the simulated amounts of C*, DFT's layers rebuild the face or react, so their saturation is unsure, and a real face may go on reacting."}, {"member": "Ti(N(CH3)2)4", "note": "No temperature can be given in rev-vdW-DF2, r²SCAN+rVV10, optB88-vdW and RPBE. The precursor's carbon has no sink in the model's main runs, so any that stays shuts the face, and limits the growth by assumption. A lack of deposition by the precursor alone, or a window's upper end, is therefore no sign that it's stable. In the other limit, if its carbon can also become graphite with no barrier, which may be too easy, the precursor alone still stops up to 650 °C in rev-vdW-DF2. Other residues, or fragments that don't reach bare C, can still shut the face, so that is no sign of stability either. Near or below the simulated amounts of C*, DFT's layers rebuild the face or react, so their saturation is unsure, and a real face may go on reacting."}, {"member": "TiCpCl3", "note": "No temperature can be given in RPBE. With shared crowding, 723 K. The precursor's carbon has no sink in the model's main runs, so any that stays shuts the face, and limits the growth by assumption. A lack of deposition by the precursor alone, or a window's upper end, is therefore no sign that it's stable. In the other limit, if its carbon can also become graphite with no barrier, which may be too easy, the precursor alone first goes on depositing at 425 °C in rev-vdW-DF2. Only bare C atoms and chains become graphite, so any other fragments can jam the face, and delay that by over 100 K. Near or below the simulated amounts of C*, DFT's layers rebuild the face or react, so their saturation is unsure, and a real face may go on reacting.", "rev-vdW-DF2": 698.0, "r²SCAN+rVV10": 773.0, "optB88-vdW": 698.0}]}, {"quantity": "the width of the film's window of self-limited growth up to 400 °C, in K (25 for each temperature in it)", "methods_and_checks": ["Our own mean-field simulations of thermal ALD on one face of the film, every 25 °C from 50 to 650 °C, with rate constants from plane-wave DFT: rev-vdW-DF2's structures and vibrations, and each functional's single points. Doses are 10 Pa of the precursor for 2 s and 100 Pa of each co-reactant for 10 s. optB88-vdW is close kin to rev-vdW-DF2, and RPBE has no dispersion, which can give a molecule a false barrier to landing. The model has only the film's own surface and buries free carbon only where a quantity says so, so it can miss the decomposition that ends a real window. It assumes that by-products never return, so that an uphill cycle can run, that a dose of Si or B limits itself, and that just one layer of a compound film can react in a cycle, and mixes freely. It also assumes that H and a co-reactant's own species don't crowd the precursor's, though in DFT's layers they do. Many windows rest on that, so a note gives rev-vdW-DF2's value with shared crowding where it differs. Each cycle has its own list of steps, whose choice can change a carbon-bearing precursor's growth hundreds of times, and decide whether there is any. A full layer can jam, since a step's products need their whole size in it, which can give a false lack of growth. Growth can be very sensitive to those sizes: making one residue 7% smaller cut one cycle's a hundredfold, and giving fragments that differ only in H their own sizes, in place of one, moved some onsets by over 200 K, in several functionals alike. Growth counts as the film's where it's near its composition, the precursor doesn't go on depositing with its residues, and no one foreign solid stays favoured, with over one atom a nm² of its foreign elements on the face, through all the doses (in unlimited growth, the precursor's) of the last cycle, or of most of the last ones where they swing. One usually is after some dose, so a real film may be impure. Growth doesn't count as self-limited where a longer dose of the precursor, or of a co-reactant with Al or Zn, was found to raise the deposit steeply, to several layers. All four functionals put every checked deposition from a halide, a carbonyl or RuO4 too far uphill, by about half of its enthalpy's mean size, so a lack of growth, or etching, may be false even where they agree. This model missed our pass mark against published processes (70% of each outcome right, and temperatures within 50 K, better than guessing their median and 75% in order). So did an earlier version, whose cases guided its changes. It ran at its own doses, on flat faces, and is fitted to no case, but wasn't built blind to any. Growth counted, self-limited or not, at any temperature that the paper tried, unless one foreign solid stayed favoured. The figures are rev-vdW-DF2's. Its new cases are too few for a pass. Of 6 processes that grew the metal, it grew it in 3, but all of those are just old cases with one more dose. In 6 that grew an oxide or a nitride, it grew no metal, but nothing else either. For 7 precursors, its temperatures of decomposition were a mean 219 K from the published ones (42% of the absolute temperature; +162 K with its sign), or 120 K (23%; +40 K) if their carbon can become graphite, against 85 K for guessing their median. Many of the published ones are only upper bounds, and one is disputed. On the old cases, which are no test of the changes, it grew the metal in 19 of the 24 that did (RPBE in 4, and rev-vdW-DF2 in 2 if every adsorbate crowds every other), and wrongly in 3 of the 11 that didn't. It was off by 78 K (16%; +58 K) in 18 lowest reported temperatures of growth, against 47 K for guessing, and by 267 K (50%; +255 K) in 8 of decomposition, or 126 K (24%; +37 K) with graphite, against 86 K. Temperatures outside 50 to 650 °C count as those ends, and without graphite 9 of the 15 precursors didn't decompose below 650 °C. Most of the processes that grew the metal burn the ligands of Ru, Rh or Ir, and none confirms the model's growth from a chloride, or of a silicide or an aluminide. The model also missed our pass mark on published processes for Co, Cu, Ni, Pt, W and four nitrides, with no silicide or aluminide among them. They were listed beforehand, but the model was then changed after runs on closely related cycles, and a few weren't calculated. In rev-vdW-DF2 it grew the metal in 13 of 15 that did (7 if every adsorbate crowds every other, and 4 in RPBE), though two of those were only a Cu precursor's own decomposition. The count stayed at 13 until more of nitrogen's steps were added, which made it 14, but that came after these results had been seen, so the gain is no test. It grew the metal in just 2 of 12 more that had been set aside as poorer tests. It grew a conducting nitride in 2 of 10 that did, and only from 450 °C. Of 28 that gave an oxide, another nitride or nothing, it wrongly grew the conductor in 11 (4 with that crowding), and nothing in 14. With O₂ or O₃ as the only co-reactant, all 12 processes of Co, Cu, Ni and W really gave oxides, but it gave the metal in 7. It was off by a mean 122 K (23% of the absolute temperature; +89 K with its sign) in 11 lowest reported temperatures of growth, most of all on the nitrides, against 79 K for guessing their median. In 11 temperatures of decomposition, many only bounds and none on Cu or Ni, it was off by 264 K (51%; +264 K), or 135 K (26%; +84 K) with graphite, against 66 K. Those figures count as 650 °C the 2 that didn't grow below that, and the 7 that didn't decompose (1 with graphite)."], "members": [{"member": "Ti(C6H6)2", "note": "The precursor's carbon has no sink in the model's main runs, so any that stays shuts the face, and limits the growth by assumption. A lack of deposition by the precursor alone, or a window's upper end, is therefore no sign that it's stable. In the other limit, if its carbon can also become graphite with no barrier, which may be too easy, the precursor alone first goes on depositing at 325 °C in rev-vdW-DF2. Only bare C atoms and chains become graphite, so any other fragments can jam the face, and delay that by over 100 K. Near or below the simulated amounts of C*, DFT's layers rebuild the face or react, so their saturation is unsure, and a real face may go on reacting.", "rev-vdW-DF2": 0.0, "r²SCAN+rVV10": 0.0, "optB88-vdW": 0.0, "RPBE": 0.0}, {"member": "Ti(CH3)Cl3", "note": "Any metal from the precursor by itself grows at this compound face's rates, though it would soon cover the face, so such growth may be false. The precursor's carbon has no sink in the model's main runs, so any that stays shuts the face, and limits the growth by assumption. A lack of deposition by the precursor alone, or a window's upper end, is therefore no sign that it's stable. In the other limit, if its carbon can also become graphite with no barrier, which may be too easy, the precursor alone first goes on depositing at 175 °C in rev-vdW-DF2. Only bare C atoms and chains become graphite, so any other fragments can jam the face, and delay that by over 100 K. TiCl3 leaves as fast as its vapour pressure in the model allows at 200 °C in r²SCAN+rVV10. That rate is an upper bound, and the pressure can be several powers of ten off, so any etching, onset or end of growth there is unsure. Near or below the simulated amounts of C*, DFT's layers rebuild the face or react, so their saturation is unsure, and a real face may go on reacting.", "rev-vdW-DF2": 0.0, "r²SCAN+rVV10": 0.0, "optB88-vdW": 0.0, "RPBE": 0.0}, {"member": "Ti(CH3CH(CH3)O)4", "note": "The precursor's carbon has no sink in the model's main runs, so any that stays shuts the face, and limits the growth by assumption. A lack of deposition by the precursor alone, or a window's upper end, is therefore no sign that it's stable. In the other limit, if its carbon can also become graphite with no barrier, which may be too easy, the precursor alone still stops up to 650 °C in rev-vdW-DF2. Other residues, or fragments that don't reach bare C, can still shut the face, so that is no sign of stability either. Near or below the simulated amounts of C* and O*, DFT's layers rebuild the face or react, so their saturation is unsure, and a real face may go on reacting.", "rev-vdW-DF2": 0.0, "r²SCAN+rVV10": 0.0, "optB88-vdW": 0.0, "RPBE": 0.0}, {"member": "Ti(N(CH3)2)2Cl2", "note": "Any metal from the precursor by itself grows at this compound face's rates, though it would soon cover the face, so such growth may be false. The precursor's carbon has no sink in the model's main runs, so any that stays shuts the face, and limits the growth by assumption. A lack of deposition by the precursor alone, or a window's upper end, is therefore no sign that it's stable. In the other limit, if its carbon can also become graphite with no barrier, which may be too easy, the precursor alone first goes on depositing at 400 °C in rev-vdW-DF2. Only bare C atoms and chains become graphite, so any other fragments can jam the face, and delay that by over 100 K. Near or below the simulated amounts of C*, DFT's layers rebuild the face or react, so their saturation is unsure, and a real face may go on reacting.", "rev-vdW-DF2": 0.0, "r²SCAN+rVV10": 0.0, "optB88-vdW": 0.0, "RPBE": 0.0}, {"member": "Ti(N(CH3)2)3Cp", "note": "The precursor's carbon has no sink in the model's main runs, so any that stays shuts the face, and limits the growth by assumption. A lack of deposition by the precursor alone, or a window's upper end, is therefore no sign that it's stable. In the other limit, if its carbon can also become graphite with no barrier, which may be too easy, the precursor alone still stops up to 650 °C in rev-vdW-DF2. Other residues, or fragments that don't reach bare C, can still shut the face, so that is no sign of stability either. Near or below the simulated amounts of C*, DFT's layers rebuild the face or react, so their saturation is unsure, and a real face may go on reacting.", "rev-vdW-DF2": 0.0, "r²SCAN+rVV10": 0.0, "optB88-vdW": 0.0, "RPBE": 0.0}, {"member": "Ti(N(CH3)2)4", "note": "The precursor's carbon has no sink in the model's main runs, so any that stays shuts the face, and limits the growth by assumption. A lack of deposition by the precursor alone, or a window's upper end, is therefore no sign that it's stable. In the other limit, if its carbon can also become graphite with no barrier, which may be too easy, the precursor alone still stops up to 650 °C in rev-vdW-DF2. Other residues, or fragments that don't reach bare C, can still shut the face, so that is no sign of stability either. Near or below the simulated amounts of C*, DFT's layers rebuild the face or react, so their saturation is unsure, and a real face may go on reacting.", "rev-vdW-DF2": 0.0, "r²SCAN+rVV10": 0.0, "optB88-vdW": 0.0, "RPBE": 0.0}, {"member": "TiBr4", "note": "TiBr3 leaves as fast as its vapour pressure in the model allows at 200 °C in r²SCAN+rVV10; 200 to 225 °C in optB88-vdW. That rate is an upper bound, and the pressure can be several powers of ten off, so any etching, onset or end of growth there is unsure. Up to 400 °C the film is etched as TiBr3 in only some functionals (125 to 400 °C in RPBE), so that may be their error. At 125 °C that gas's vapour pressure is about 1e-7 Pa in rev-vdW-DF2, 1e-9 Pa in r²SCAN+rVV10, 1e-9 Pa in optB88-vdW and 1e11 Pa in RPBE. Near or below the simulated amounts of C*, DFT's layers rebuild the face or react, so their saturation is unsure, and a real face may go on reacting.", "rev-vdW-DF2": 0.0, "r²SCAN+rVV10": 0.0, "optB88-vdW": 0.0, "RPBE": 0.0}, {"member": "TiCl4", "note": "TiCl3 leaves as fast as its vapour pressure in the model allows at 175 to 200 °C in rev-vdW-DF2; 200 °C in r²SCAN+rVV10; 225 °C in optB88-vdW. That rate is an upper bound, and the pressure can be several powers of ten off, so any etching, onset or end of growth there is unsure. Up to 400 °C the film is etched as TiCl3 in only some functionals (125 to 400 °C in RPBE), so that may be their error. At 125 °C that gas's vapour pressure is about 1e-8 Pa in rev-vdW-DF2, 1e-9 Pa in r²SCAN+rVV10, 1e-10 Pa in optB88-vdW and 1e8 Pa in RPBE. Near or below the simulated amounts of C* and Cl*, DFT's layers rebuild the face or react, so their saturation is unsure, and a real face may go on reacting.", "rev-vdW-DF2": 0.0, "r²SCAN+rVV10": 0.0, "optB88-vdW": 0.0, "RPBE": 0.0}, {"member": "TiCpCl3", "note": "The precursor's carbon has no sink in the model's main runs, so any that stays shuts the face, and limits the growth by assumption. A lack of deposition by the precursor alone, or a window's upper end, is therefore no sign that it's stable. In the other limit, if its carbon can also become graphite with no barrier, which may be too easy, the precursor alone first goes on depositing at 425 °C in rev-vdW-DF2. Only bare C atoms and chains become graphite, so any other fragments can jam the face, and delay that by over 100 K. Near or below the simulated amounts of C*, DFT's layers rebuild the face or react, so their saturation is unsure, and a real face may go on reacting.", "rev-vdW-DF2": 0.0, "r²SCAN+rVV10": 0.0, "optB88-vdW": 0.0, "RPBE": 0.0}, {"member": "TiF4", "note": "AlF or AlF3 or TiF3 leaves as fast as its vapour pressure in the model allows at 275 to 375 °C in rev-vdW-DF2; 375 to 575 °C in r²SCAN+rVV10; 325 to 400 °C in optB88-vdW. That rate is an upper bound, and the pressure can be several powers of ten off, so any etching, onset or end of growth there is unsure. At 400 °C in optB88-vdW the cycles don't settle, but swing, and their mean is given. Such swings need the model's uniform layer, and may not be real. Up to 400 °C the film is etched as TiF3 in only some functionals (300 to 400 °C in RPBE), so that may be their error. At 300 °C that gas's vapour pressure is about 1e-5 Pa in rev-vdW-DF2, 1e-8 Pa in r²SCAN+rVV10, 1e-6 Pa in optB88-vdW and 1e3 Pa in RPBE. Near or below the simulated amounts of C*, DFT's layers rebuild the face or react, so their saturation is unsure, and a real face may go on reacting.", "rev-vdW-DF2": 0.0, "r²SCAN+rVV10": 0.0, "optB88-vdW": 0.0, "RPBE": 0.0}, {"member": "TiI4", "note": "TiI3 (which is assumed to be as volatile as TiBr3) leaves as fast as its vapour pressure in the model allows at 200 to 225 °C in r²SCAN+rVV10; 200 to 225 °C in optB88-vdW. That rate is an upper bound, and the pressure can be several powers of ten off, so any etching, onset or end of growth there is unsure. Near or below the simulated amounts of C*, DFT's layers rebuild the face or react, so their saturation is unsure, and a real face may go on reacting.", "rev-vdW-DF2": 0.0, "r²SCAN+rVV10": 0.0, "optB88-vdW": 0.0, "RPBE": 0.0}], "agreement": {"margin": 25.0, "all methods but RPBE": {"on_each_member's_sign": {"agree": 0, "disagree": 0, "too_close_to_tell": 11}, "on_each_pair's_order": {"agree": 0, "disagree": 0, "too_close_to_tell": 55}}, "all methods": {"on_each_member's_sign": {"agree": 0, "disagree": 0, "too_close_to_tell": 11}, "on_each_pair's_order": {"agree": 0, "disagree": 0, "too_close_to_tell": 55}}, "r²SCAN+rVV10 against rev-vdW-DF2": {"on_each_member's_sign": {"agree": 0, "disagree": 0, "too_close_to_tell": 11}, "on_each_pair's_order": {"agree": 0, "disagree": 0, "too_close_to_tell": 55}, "mean_difference": 0.0, "mean_absolute_difference_as_percent_of_the_mean_size": null, "mean_absolute_difference_in_changes_between_members_as_percent_of_their_mean_size": null}, "optB88-vdW against rev-vdW-DF2": {"on_each_member's_sign": {"agree": 0, "disagree": 0, "too_close_to_tell": 11}, "on_each_pair's_order": {"agree": 0, "disagree": 0, "too_close_to_tell": 55}, "mean_difference": 0.0, "mean_absolute_difference_as_percent_of_the_mean_size": null, "mean_absolute_difference_in_changes_between_members_as_percent_of_their_mean_size": null}, "RPBE against rev-vdW-DF2": {"on_each_member's_sign": {"agree": 0, "disagree": 0, "too_close_to_tell": 11}, "on_each_pair's_order": {"agree": 0, "disagree": 0, "too_close_to_tell": 55}, "mean_difference": 0.0, "mean_absolute_difference_as_percent_of_the_mean_size": null, "mean_absolute_difference_in_changes_between_members_as_percent_of_their_mean_size": null}}}]}